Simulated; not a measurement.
{"formula": "Ba5Mg2Sb5F", "space_group": "Cmcm", "property": "Bader charges", "method": {"name": "r²SCAN+rVV10, with Bader's analysis of the density", "program": "our DFT code", "known_error": "In our tests on over 100 crystals, our DFT code's and VASP's mean charges of an element differed by 0.01 e in the median, and by about 0.3 e at most, in perchlorates, where our DFT code's match a calculation with all the electrons."}, "notes": ["Sites are numbered by element in the order of the structure's list, and are given only where an element's atoms differ by 0.05 e or more.", "A Bader charge is not an oxidation state: in a salt it's usually smaller, and in an alloy it also counts how the atoms share the space.", "Our own script averages the atoms' charges, and gives any maximum of the density on a bond between two like atoms of a non-metal or metalloid to those atoms.", "The values leave out spin–orbit coupling."], "caution": "The crystal's structure or ground state is in some doubt; see the notes after the results.", "values": {"mean_charges_e": {"Ba": 1.33, "Mg": 1.48, "Sb": -1.75, "F": -0.88}, "charges_of_unlike_sites_e": {"Ba1": 1.3, "Ba2": 1.45, "Ba3": 1.21, "Ba4": 1.35, "Sb1": -2.0, "Sb2": -2.05, "Sb3": -1.33}, "mean_basin_volumes_Å3": {"Ba": 29.1, "Mg": 8.8, "Sb": 52.8, "F": 17.1}}, "structure": {"cell": {"a": 4.954, "b": 23.25, "c": 15.421}, "sites": [["Ba", "4a", 0, 0, 0], ["Ba", "4c", 0, 0.0948, 0.25], ["Ba", "4c", 0, 0.8997, 0.25], ["Ba", "8f", 0, 0.2764, 0.6199], ["Mg", "8f", 0, 0.3657, 0.0894], ["Sb", "4c", 0, 0.293, 0.25], ["Sb", "8f", 0, 0.1493, 0.0052], ["Sb", "8f", 0, 0.4893, 0.1584], ["F", "4c", 0, 0.649, 0.25]], "relaxed_in": "r²SCAN+rVV10", "starting_structure": "a guess, made by putting other elements into another crystal's structure, and relaxing or resizing it with learned potentials"}, "ground_state": {"method": "r²SCAN+rVV10", "program": "our DFT code", "energy_above_hull_meV_per_atom": 0, "magnetic_order": "none"}, "notes_on_the_results": {"notes": ["The remaining notes are on the crystal's structure and ground state.", "In r²SCAN+rVV10, a gap as narrow as this crystal's is often half the real one, or less.", "Spin–orbit coupling takes the ground state's density of states at the Fermi level from 0.00 to 0.02 per eV per atom."]}, "run_times": {"this_property": ["Our DFT code, r²SCAN+rVV10 single point with Bader charges (26 atoms, 120 k-points): 62 s on 16 vCPUs (AMD EPYC)."]}}